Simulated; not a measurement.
{"material": "P-3m1 La₂O₃(0001) on R3m InSe(0001)", "family": "junctions of semiconductors and insulators", "design": {"substrate": "InSe R3m", "film": "La2O3", "fit": 1}, "method": "One abrupt interface between two stoichiometric slabs in vacuum, at 0 K, with the film strained to the substrate. Indices are on the axes of each space group's standard setting. Each crystal was relaxed beforehand in r²SCAN+rVV10 in VASP. The learned potential PET-MAD ranked its faces and endings, and with D3 chose the arrangement, and but for magnetic metals and some other magnets set the film's thinning and inner displacements and each slab's far face, which DFT holds as they are. r²SCAN+rVV10 in our DFT code (PAW, 480 eV, dipole correction) relaxed up to 6 Å on each side of the interface, and the same atoms of each slab alone, for up to three pairs of endings. The values are those of the pair with the highest work of separation less the cost of its two cuts, which is the potential's less what the bare slabs gain in DFT. Band edges are those of the unstrained bulk crystals in HSE06, plus any spin–orbit shift from r²SCAN in VASP, lined up by the atoms' potentials in each slab's middle, and followed to the interface along any field there.", "check_against_measurements": {"summary": "The valence offsets were compared with published measurements on 103 pairs, whatever face was measured, and the conduction offsets on 40, many of them derived from measured gaps. They were 0.91 and 0.93 eV off (root mean square). Half of the valence offsets were within 0.38 eV, but 19 missed by over 1 eV, and the worst by 3.9 eV. Sorted afterwards, those with a face that is said to be made neutral by a partly filled plane, or with a warning of a field, did no better than predicting no change, and those with a gap of over 6 eV were about 1.2 eV off. The work and the dipole are unchecked. About a fifth of the library was added after this comparison: most of its magnets, ordered alloys and semimetals, every crystal of over 24 atoms, and those with Pr, Nd or a noble gas.", "properties": {"valence offset": {"bar": "missed, with a mean error in a change of 0.92 eV, against a bar of 0.35 and 1.76 for predicting no change", "least_change_taken_as_resolved": "0.95 eV"}, "conduction offset": {"bar": "missed, with a mean error in a change of 0.70 eV, against a bar of 0.35 and 1.42 for predicting no change", "least_change_taken_as_resolved": "0.95 eV"}}}, "known_limit": "Our DFT code often warns that a k-mesh, which is shifted off Γ, lacks the crystal's symmetry. For 107 bulk crystals with that warning, the HSE06 gaps were within 0.1 eV of VASP's. Its effect on the slabs is untested.", "warnings": ["Nothing tests how far the two crystals would react in time, or whether this interface could be grown. Other faces, endings or oxygen contents can give very different values."], "substrate": {"formula": "InSe", "space_group": "R3m", "lattice_lengths_A": [4.022, 4.022, 25.297], "face": "(0001)", "cells_in_the_ending": 1, "outer_planes_before_relaxing": "Se, In at 1.3 Å", "on_the_relaxed_bare_face": "each element's outermost atom lies at a depth of 0.0 Å for Se and 1.3 Å for In", "hse06_gap_eV": 1.12, "r2scan_rvv10_gap_without_spin_orbit_coupling_eV": 0.8, "spin_orbit_coupling_included": true, "bare_ionisation_energy_eV": 5.68, "bare_electron_affinity_eV": 4.56}, "film": {"formula": "La2O3", "space_group": "P-3m1", "lattice_lengths_A": [3.924, 3.924, 6.077], "face": "(0001)", "cells_in_the_ending": 1, "outer_planes_before_relaxing": "O, La at 0.7 Å, O at 2.1 Å", "on_the_relaxed_bare_face": "each element's outermost atom lies at a depth of 0.0 Å for O and 0.5 Å for La", "note": "The lattice lengths are the unstrained crystal's, and the bare levels the strained film's.", "hse06_gap_eV": 5.27, "r2scan_rvv10_gap_without_spin_orbit_coupling_eV": 4.18, "spin_orbit_coupling_included": true, "bare_ionisation_energy_eV": 6.07, "bare_electron_affinity_eV": 0.8}, "fit": "1 cell of La₂O₃(0001) on 1 of InSe(0001), with [2-1-10] along [1-210], in 14.0 Å² and 27 atoms; the film is strained by +2.5% and +2.5% in the plane and −3.2% along its normal", "values": {"valence_offset_eV": -0.31, "conduction_offset_eV": 3.84, "work_of_separation_J_per_m2": 0.42, "shortest_distance_across_A": 3.37, "interface_dipole_eV": 0.08, "alignment": "straddling (type I), with the lower conduction edge in InSe and the higher valence edge in InSe"}, "standard_errors": {}, "definitions": {"valence_offset_eV": "The film's valence edge less the substrate's.", "conduction_offset_eV": "The film's conduction edge less the substrate's.", "work_of_separation_J_per_m2": "The energy to part the interface into two relaxed slabs, with the film still strained.", "shortest_distance_across_A": "The shortest distance between an atom of the substrate and one of the film.", "interface_dipole_eV": "How far joining raises the film's levels against the substrate's, from where a common vacuum level puts them."}, "search": ["the learned potential PET-MAD, with D3's dispersion, relaxed 32 placings, and has a work of separation of 0.59 J/m² for this one", "InSe ends, before relaxing and in one cell of its face, in Se, In at 1.3 Å", "La₂O₃ ends, before relaxing and in one cell of its face, in O, La at 0.7 Å, O at 2.1 Å"], "other_endings": [], "bonding": "shortest distance across 3.37 Å (La–Se, the film's atom first); contacts within 1.17 times their covalent radii and 0.7 Å of both atoms' shortest: La–Se 7.1 per nm² at 3.37 Å", "structure": {"cell_A": [[4.022, 0.0, 0.0], [-2.011, 3.483, 0.0], [0.0, 0.0, 56.0]], "symbols": "Se In In Se Se In In Se Se In In Se O La O La O O La O La O O La O La O", "substrate_atoms": 12, "positions_from_the_learned_potential_A": [[0.0, 0.01, 7.59], [0.0, 2.33, 8.87], [-0.0, 2.32, 11.66], [4.02, 0.0, 12.93], [-0.0, 2.32, 16.04], [2.01, 1.16, 17.31], [2.01, 1.16, 20.1], [0.0, 2.32, 21.37], [2.01, 1.16, 24.47], [2.01, 3.48, 25.72], [-2.0, 3.48, 28.52], [2.02, 1.15, 29.79], [2.01, 1.15, 48.41], [2.01, 3.47, 47.84], [0.0, 2.33, 46.35], [2.01, 1.15, 44.93], [2.01, 3.48, 44.29], [2.01, 1.16, 42.53], [2.01, 3.48, 41.91], [-0.0, 2.32, 40.48], [2.01, 1.16, 39.04], [2.01, 3.48, 38.42], [2.01, 1.16, 36.69], [2.01, 3.48, 36.02], [0.01, 2.32, 34.65], [2.01, 1.16, 33.14], [-2.01, 3.48, 32.65]], "relaxed_positions_A": [[0.0, 0.01, 7.59], [0.0, 2.33, 8.87], [0.0, 2.32, 11.66], [4.02, 0.0, 12.93], [0.0, 2.32, 16.04], [2.01, 1.16, 17.31], [2.01, 1.16, 20.1], [0.0, 2.32, 21.37], [2.01, 1.16, 24.47], [2.01, 3.48, 25.73], [-2.01, 3.48, 28.52], [2.01, 1.16, 29.77], [2.01, 1.15, 48.38], [2.01, 3.47, 47.82], [0.0, 2.33, 46.33], [2.01, 1.16, 44.9], [2.01, 3.48, 44.27], [2.01, 1.16, 42.51], [2.01, 3.48, 41.89], [-0.0, 2.32, 40.45], [2.01, 1.16, 39.02], [2.01, 3.48, 38.4], [2.01, 1.16, 36.62], [2.01, 3.48, 36.0], [0.0, 2.32, 34.58], [2.01, 1.16, 33.14], [-2.01, 3.48, 32.58]], "largest_force_eV_per_A": 0.023}, "run_times": ["structure search with the learned potential PET-MAD and D3 (27 atoms): 77 s on 16 vCPUs (Intel Xeon).", "r²SCAN+rVV10 potentials and edges of a bulk crystal in our DFT code, 2 runs (4 to 5 atoms): 6 to 8 s each on 16 vCPUs (AMD EPYC, Intel Xeon).", "HSE06 band edges of a bulk crystal in our DFT code, 2 runs (4 to 5 atoms): 7 to 13 s each on 16 vCPUs (AMD EPYC).", "r²SCAN+rVV10 relaxation of a slab in our DFT code, 3 runs (12 to 27 atoms): 27 to 155 s each on 16 vCPUs (AMD EPYC).", "r²SCAN+rVV10 single point of a slab in our DFT code, 3 runs (12 to 27 atoms): 11 to 50 s each on 16 vCPUs (AMD EPYC)."]}